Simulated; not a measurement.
{"property": "segregation of a dopant, solute or vacancy to a planar fault", "host": "C", "host_structure": "diamond-cubic", "fault": "intrinsic stacking fault on (1 1 1)", "guest": "Ga on a site of C, at a charge of −1", "series": ["Guests on sites of C at the intrinsic stacking fault on (1 1 1) in diamond-cubic C"], "definition": "A segregation energy is that of the cell with the guest at a site, less that with it at the reference, 10.6 Å from the fault's middle. A negative one means that the fault binds the guest. The cell has a uniform background of opposite charge, and no free carriers. The record is for this charge alone, which needn't be the stable one.", "method": "r²SCAN in VASP 6.6.1, with plane waves and PAW, in a fixed periodic cell of 264 sites, in which the faults lie 23 Å apart and the guest 8.7 Å from its images. The learned potential PET-MAD, which knows no charge, relaxed 24 starts, with the guest or its neighbours pushed off each site. r²SCAN relaxed every atom, from each ideal site, shaken and without symmetry. It took the PAW files C and Ga_d, and our own optimiser moved the atoms. Any Bader charges are critic2's, on VASP's grid, and any moments are within the PAW spheres. The plane waves had a cutoff of 500 eV, with Gaussian smearing of 0.01 eV, and energies are taken to zero width. The k-mesh was 3×3×1, shifted off Γ. Each final structure was run with and without spin, unless it had closed shells and a gap of over 0.4 eV, and the lower state kept. HSE06 and PBEsol repeated the main sites as single points on r²SCAN's structures, at 500 and 500 eV. The structures were scaled by 0.998 for PBEsol, which brings the pure host to that functional's own volume. HSE06 began from r²SCAN's spin, at the one k-point (¼, ¼, ¼) and with a coarser grid for the orbitals, and its energies add r²SCAN's change from those to its own mesh and grid. There is no spin–orbit coupling, and no vibration or temperature. Neighbours are listed out to 1.88 Å, or to 1.22 times the nearest one's distance if that is more. The clean fault's and the perfect crystal's values are from smaller cells, with their own meshes and cutoffs. VASP's warning BRMIX is harmless where it comes from starting a charged cell with neutral atoms' densities.", "known_errors": "No segregation energy has been checked against a measurement. Wider or longer cells moved ten guests' energies by 0.003 eV (3%) on average, and at most by 0.019. A search with about three times the starts, and harder shakes, changed one of 32 cases drawn at random by over 0.01 eV: an interstitial H, by 0.08. None of those guests had a lone pair. Any checks and tests that are quoted were made in another program, our DFT code, on like cells. On 33 cases in semiconductors, the two programs' segregation energies differed on average by 0.005 eV (2%) in r²SCAN and 0.004 (2%) in HSE06, and at most by 0.04 of 1.5 eV.", "segregation_energy_on_the_site_nearest_the_fault's_middle_eV": {"r2SCAN": -0.61, "HSE06": -0.595, "PBEsol": -0.584}, "agreement": "The methods agree on the sign. They span 0.026, or 4% of their mean size.", "sites": [{"height_ang": -0.26, "segregation_energy_eV": {"r2SCAN": -0.61, "HSE06": -0.595, "PBEsol": -0.584}, "r2SCAN": {"without_the_guest": {"stacking": "hexagonal", "neighbours_ang": "3 C at 1.545, 1 C at 1.564"}, "neighbours_ang": "4 C at 1.792", "move_off_the_site_ang": 0.01, "bader_charge_e": 1.3, "gap_on_a_mesh_that_misses_the_band_edges_eV": 3.28}}, {"height_ang": -1.82, "segregation_energy_eV": {"r2SCAN": -0.28, "HSE06": -0.271, "PBEsol": -0.275}, "r2SCAN": {"without_the_guest": {"stacking": "hexagonal", "neighbours_ang": "3 C at 1.543, 1 C at 1.564"}, "neighbours_ang": "4 C at 1.782", "move_off_the_site_ang": 0.01, "bader_charge_e": 1.3, "gap_on_a_mesh_that_misses_the_band_edges_eV": 3.32}}, {"height_ang": -2.34, "segregation_energy_eV": {"r2SCAN": -0.265}, "r2SCAN": {"without_the_guest": {"stacking": "cubic", "neighbours_ang": "4 C at 1.542"}, "neighbours_ang": "4 C at 1.788", "move_off_the_site_ang": 0.0, "bader_charge_e": 1.3, "gap_on_a_mesh_that_misses_the_band_edges_eV": 3.31}}, {"height_ang": -3.88, "segregation_energy_eV": {"r2SCAN": 0.076}, "r2SCAN": {"without_the_guest": {"stacking": "cubic", "neighbours_ang": "4 C at 1.541"}, "neighbours_ang": "4 C at 1.778", "move_off_the_site_ang": 0.01, "bader_charge_e": 1.3, "gap_on_a_mesh_that_misses_the_band_edges_eV": 3.37}}, {"height_ang": -10.05, "segregation_energy_eV": {"r2SCAN": 0.0}, "r2SCAN": {"without_the_guest": {"stacking": "cubic", "neighbours_ang": "4 C at 1.542"}, "neighbours_ang": "4 C at 1.780", "move_off_the_site_ang": 0.0, "bader_charge_e": 1.3, "gap_on_a_mesh_that_misses_the_band_edges_eV": 3.53}}, {"height_ang": 10.57, "role": "the reference", "stands_at_eV": 0.0, "r2SCAN": {"without_the_guest": {"stacking": "cubic", "neighbours_ang": "4 C at 1.542"}, "neighbours_ang": "4 C at 1.780", "move_off_the_site_ang": 0.0, "bader_charge_e": 1.3, "gap_on_a_mesh_that_misses_the_band_edges_eV": 3.54}}], "clean_fault_r2SCAN": {"energy_mJ_per_m2": 287, "expansion_along_the_normal_ang": 0.058, "volume_for_each_site_ang3": 5.66}, "perfect_crystal_r2SCAN": {"space_group": "Fd-3m (227)", "unstrained_cell_to_which_the_indices_refer": {"a_ang": 3.561, "b_ang": 3.561, "c_ang": 3.561, "alpha": 90.0, "beta": 90.0, "gamma": 90.0}, "bulk_modulus_at_fixed_shape_and_sites_GPa": 452, "unstrained_gap_on_its_own_denser_mesh_eV": 4.36}, "structures_r2SCAN": {"about": "The atoms are those nearest the guest, in Å from it, with z along the fault's normal.", "cell_ang": [[7.554, -4.361, 0.0], [0.0, 8.722, 0.0], [0.0, 0.0, 22.672]], "at_a_height_of_-0.26_ang": ["Ga 0.000 0.000 0.000", "C 0.000 0.000 -1.792", "C 1.456 0.841 0.621", "C 0.000 -1.681 0.621", "C -1.456 0.841 0.621", "C 2.566 0.025 0.029", "C 1.261 -2.235 0.029", "C 1.305 2.210 0.029", "C -1.262 -2.235 0.029", "C -2.567 0.025 0.029", "C -1.305 2.210 0.029", "C 1.268 0.732 -2.131", "C 0.000 -1.465 -2.131", "C -1.269 0.732 -2.132", "C 1.299 0.750 2.128", "C 0.000 -1.501 2.128", "C -1.300 0.750 2.128", "C 0.000 0.000 2.618"], "at_the_reference": ["Ga 0.000 0.000 0.000", "C 1.450 0.837 -0.601", "C 0.000 -1.675 -0.601", "C -1.450 0.838 -0.601", "C 0.000 0.000 1.783", "C 1.302 2.210 -0.020", "C 2.565 0.022 -0.020", "C -1.263 -2.232 -0.020", "C 1.263 -2.232 -0.020", "C -2.565 0.023 -0.020", "C -1.302 2.210 -0.020", "C -1.267 -0.731 2.114", "C 1.267 -0.731 2.114", "C 0.000 1.464 2.114", "C 1.301 0.751 -2.094", "C 0.000 -1.502 -2.094", "C -1.301 0.751 -2.094"]}, "run_times": ["r²SCAN relaxation of the perfect crystal, in VASP (2 atoms): 87 s on 16 vCPUs (AMD EPYC).", "r²SCAN relaxation of a fault, with single points of it and of the perfect crystal, in VASP (22 atoms): 213 s on 32 vCPUs (AMD EPYC).", "a search of a guest's sites and forms on the learned potential PET-MAD (264 atoms): 270 s on 16 vCPUs (Intel Xeon).", "r²SCAN runs of the wide cell without a guest, in VASP, 2 runs (264 atoms): 737 to 15,160 s each on 32 vCPUs (AMD EPYC).", "r²SCAN relaxation and single point of a guest at one site, in VASP, 6 runs (264 atoms): 11,538 to 15,155 s each on 32 vCPUs (AMD EPYC).", "HSE06 single points on r²SCAN's structures, in VASP, 3 runs (264 atoms): 1,952 to 2,127 s each on 32 vCPUs (AMD EPYC).", "PBEsol search for the perfect crystal's volume, in VASP (2 atoms): 15 s on 16 vCPUs (AMD EPYC).", "PBEsol single points on r²SCAN's structures, in VASP, 3 runs (264 atoms): 644 to 714 s each on 32 vCPUs (AMD EPYC)."]}